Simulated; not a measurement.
{"reaction": "Cu(Me-amd) + HCOOH → Cu(HCOO) + HMe-amd", "what": "Protolysis in the gas: the HCOO of HCOOH takes the place of Me-amd on Cu, and that leaves with its H.", "abbreviations": {"HMe-amd": "N,N'-dimethylacetamidine, C4H10N2", "Me-amd": "N,N'-dimethylacetamidinate, C4H9N2", "HCOO": "formate"}, "about": "One reaction of two uncharged molecules in the gas. The first is a precursor for atomic layer or chemical vapour deposition, a fragment of one or the product of its earlier exchanges, and the other a co-reactant, etchant, by-product or radical that it may meet. Such reactions run where doses overlap, and are only analogues of those on a surface. The reaction was listed by rule, so the same pair may react faster in another way, and its molecules may never have been made. Each is taken as a monomer, though some, such as BH3 and many of Al's, dimerise. Formulas show which atoms are joined, and no multiple bonds.", "method": {"program": "PySCF 2.15.1, in Gaussian basis sets with density fitting. Elements beyond Kr have scalar-relativistic core potentials, and lighter ones no relativity.", "search": "The learned potential OrbMol-v2 searched each molecule's shapes, conformers and spins. It sought the path from random guesses with the bonds half made, and by drawing the free molecules together, and followed each saddle down on both sides. Isomers of one complex are taken to interconvert freely.", "structures": "The lowest few forms of each molecule and the lowest path's saddles were relaxed in ωB97X-D3(BJ), in def2-TZVP with def2-SVP on C and H. So were that path's intermediates, and the reactants' complex and the deepest one where the potential binds them by over 34 kJ/mol, in one whole spin. That functional also gave the harmonic vibrations (by finite differences), the dipoles, the Mayer bond orders and the Hirshfeld charges, whose free atoms are spherical, spin-restricted Hartree–Fock ones.", "energies": "Single points on those structures in def2-TZVPD, with no counterpoise correction. ωB97M-V is the main method, and each molecule has the spin that is lowest in it. Open shells are unrestricted, and so is a singlet saddle, pair's complex or molecule with a partly filled d shell, where ωB97X-D3(BJ) finds that lower. Those states were tested for stability only in that functional, from which the others start. The d⁰ molecules of Cr, Ru and Os were tested too, unless a doubt says otherwise, but are taken as open shells only where all four functionals prefer that by 8 kJ/mol or more, since exact exchange favours it. Other singlet molecules are restricted and untested. r²SCAN has no exact exchange, and usually puts barriers too low. Spin–orbit coupling is left out, but for the levels of free O, OH and halogen atoms, which are from separate first-order PBE0 runs in our DFT code.", "CCSD(T)": "On restricted Hartree–Fock orbitals with a frozen core, in def2-TZVPP, plus MP2's change on going to def2-QZVPP. It isn't extrapolated to a complete basis. Transition metals' outer s and p shells, and the d shells of Ga to Br and In to I, are correlated in these valence bases with no counterpoise correction, which overbinds their saddles and complexes (by up to 26 kJ/mol, or 39%, in a few tests in MP2).", "thermal_terms": "Ideal gases at 1 bar, of rigid rotors with unscaled harmonic vibrations, each in one conformer. The entropy of modes under about 100 cm⁻¹ is damped by Grimme's formula. All the methods share these terms.", "rates": "Transition-state theory from the free reactants over each saddle, with Eckart's tunnelling. That is in series with their meeting, as hard spheres 5 Å across, and with the products' parting, by detailed balance with such a meeting (or for a single product, with its falling apart at kT/h). They're forward rates, in the limit of high pressure, with any complex in a steady state. An error of 10 kJ/mol changes one eightfold at 300 °C. The shared entropies' error can be tenfold too, and isn't in the spread."}, "known_errors": ["Against measurements on small molecules, ωB97M-V missed three of our five marks. Its reaction enthalpies are off by 7 kJ/mol on average (8%) in 27 cases with no transition metal, which passed, and by 20 (24%) in 14 with one, which missed. Its 16 rates of abstraction are off threefold on average, which passed. Its 12 other rates are off twentyfold, and their changes between like cases by 106%, which missed. The worst are its only two of transition metals: Ti(NMe2)4 with NH3 is ten million times too slow, for no known reason, and Fe(CO)4 with H2, which changes spin, 20,000 times too fast. Its 20 activation energies are off by 7 kJ/mol (42%), which missed. In that order CCSD(T), which lacks that Ti case, is off by 6%, 16%, elevenfold, eightfold and 21%. Four more cases have no calculated rate. Nearly all the rates are of silanes and germanes, and none is of Mo, W, Ru, Rh or Ir, nor of an exchange between centres, a silylation, an addition to an oxo or a transfer of O.", "In 47 random cases with a rate, most of them small, a separate search from other random starts gave one over ten times higher in 1 (2%), by 300,000 times, and over ten times lower in 2.", "DFT refines only the potential's lowest saddle for a stage, unless that fails. "], "molecules": {"Cu(Me-amd)": {"spin": "singlet", "reacting_bonds": ["Cu–N 2.03 Å, order 0.47; summed over that group's 2 donor atoms, 0.94"], "charges_e": ["Cu +0.38"], "dipole_D": 0.59, "symmetry_number": 1}, "HCOOH": {"spin": "singlet", "reacting_bonds": ["H–O 0.97 Å, order 0.95"], "dipole_D": 1.52, "symmetry_number": 1}, "Cu(HCOO)": {"spin": "singlet", "reacting_bonds": ["Cu–O 2.08 Å, order 0.40; summed over that group's 2 donor atoms, 0.78"], "charges_e": ["Cu +0.48"], "dipole_D": 3.3, "symmetry_number": 2}, "HMe-amd": {"spin": "singlet", "reacting_bonds": ["H–N 1.00 Å, order 0.97"], "dipole_D": 2.53, "symmetry_number": 1}}, "reaction_enthalpy_at_298_K_kJ_mol": {"ωB97M-V": -36.3, "PW6B95-D3(BJ)": -33.6, "PBE0-D3(BJ)": -29.5, "r²SCAN-D4": -25.9, "CCSD(T)": -24.4, "range": "11.9 kJ/mol, 40% of their mean size", "signs": "agree"}, "of_which_zero_point_kJ_mol": 2.2, "reaction_entropy_at_298_K_J_mol_K": 2.9, "ωB97M-V_reaction_free_energy_at_1_bar_kJ_mol": {"100 °C": -37.7, "200 °C": -38.5, "300 °C": -39.3, "400 °C": -40.2}, "paths": [{"whole_spin": "singlet", "tries": 64, "path": "The lowest found. A lower one may exist.", "stages": [{"no_barrier": "On the potential the free reactants can fall together into the products' complex with no barrier. ωB97X-D3(BJ) single points at 27 places on that approach, from +3 to -263 kJ/mol over those molecules in their lowest spins, show none over 4 kJ/mol, though one between two of them wouldn't show, and that functional and basis tend to bind more than ωB97M-V does."}], "lowest_complexes_found": [{"what": "the products' complex", "enthalpy_over_the_free_reactants_at_298_K_kJ_mol": {"ωB97M-V": -237.2, "PW6B95-D3(BJ)": -234.0, "PBE0-D3(BJ)": -241.9, "r²SCAN-D4": -259.7, "range": "25.7 kJ/mol, 11% of their mean size", "signs": "agree"}, "entropy_at_298_K_J_mol_K": -178.8, "parting": ["Cu–N 1.90 Å, order 0.64; summed over that group's 2 donor atoms, 0.66", "H–O 1.88 Å, order 0.14"], "forming": ["Cu–O 1.89 Å, order 0.62; summed over that group's 2 donor atoms, 0.68", "H–N 1.03 Å, order 0.93"], "charge_on_the_first_reactants_atoms_e": 0.39}, {"what": "the reactants' complex", "enthalpy_over_the_free_reactants_at_298_K_kJ_mol": {"ωB97M-V": -76.3, "PW6B95-D3(BJ)": -75.7, "PBE0-D3(BJ)": -83.3, "r²SCAN-D4": -108.3, "range": "32.6 kJ/mol, 38% of their mean size", "signs": "agree"}, "entropy_at_298_K_J_mol_K": -178.9, "parting": ["Cu–N 1.85 Å, order 0.78", "H–O 0.98 Å, order 0.90"], "forming": ["Cu–O 1.93 Å, order 0.45", "H–N 3.66 Å, order 0.00"], "charge_on_the_first_reactants_atoms_e": -0.14}]}], "rates": {"no_saddle": "The methods enter only by the reaction's free energy, so their agreement says nothing of the rate's error.", "°C": [100, 200, 300, 400], "log10_rate_constant_cm3_per_molecule_and_s": {"hard spheres": [-9.4, -9.4, -9.3, -9.3]}, "ωB97M-V_log10_chance_per_collision": [0.0, 0.0, 0.0, 0.0], "ωB97M-V_limited_at_300_°C_by": "the reactants' meeting, so this is only a ceiling, and the need to line up can make the real rate far lower"}, "doubts": ["Some of these results are doubtful; see the notes after them."], "notes_on_the_results": {"doubts": ["At 100 °C and 1 bar a complex's free energy in ωB97M-V is 132 kJ/mol under both the free reactants' and the products'. So once collisions have cooled it the pair can be held there, and the products may come far more slowly than this rate, which counts only free reactants."]}, "run_times": ["search over shapes, conformers and spins, with the learned potential OrbMol-v2, 4 runs (5 to 16 atoms): 20 to 63 s each on 4 vCPUs (AMD EPYC).", "ωB97X-D3(BJ) relaxations and vibrations, and single points in four functionals, in PySCF, 2 runs (16 atoms): 518 to 1,085 s each on 8 vCPUs (AMD EPYC, Intel Xeon).", "ωB97X-D3(BJ) relaxations and vibrations, and single points in four functionals, in PySCF (5 atoms): 63 s on 4 vCPUs (AMD EPYC).", "ωB97X-D3(BJ) relaxations and vibrations, and single points in four functionals, in PySCF (5 atoms): 228 s on 16 vCPUs (AMD EPYC).", "search for a reaction's path, with the learned potential OrbMol-v2 (21 atoms): 475 s on 16 vCPUs (Intel Xeon).", "ωB97X-D3(BJ) single points along a path, in PySCF (21 atoms): 1,339 s on 8 vCPUs (Intel Xeon).", "ωB97X-D3(BJ) relaxation of a complex, its vibrations, and single points in four functionals, in PySCF, 2 runs (21 atoms): 2,388 to 2,406 s each on 8 vCPUs (Intel Xeon).", "CCSD(T) in a triple-zeta basis, and MP2 in that and a quadruple-zeta one, in PySCF (16 atoms): 3,527 s on 32 vCPUs (Intel Xeon).", "CCSD(T) in a triple-zeta basis, and MP2 in that and a quadruple-zeta one, in PySCF (5 atoms): 26 s on 4 vCPUs (AMD EPYC).", "CCSD(T) in a triple-zeta basis, and MP2 in that and a quadruple-zeta one, in PySCF (5 atoms): 126 s on 8 vCPUs (AMD EPYC).", "CCSD(T) in a triple-zeta basis, and MP2 in that and a quadruple-zeta one, in PySCF (16 atoms): 1,722 s on 16 vCPUs (AMD EPYC)."]}